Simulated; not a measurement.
{"series": "Solutes and the host's own atoms diffusing along the Σ3 (112)[1-10] symmetric tilt boundary of Mo (bcc)", "what_changes": "the moving element", "about": "These values are gathered from the members' own records, and the series may have further members that aren't given here. A pair of members is compared in the methods that have both. The methods disagree on it if two put it in opposite orders, each by more than any stated margin, and it's otherwise too close to tell if one is within that margin. Signs are counted likewise. A percentage is null where the mean size is within the margin. Agreement between methods doesn't show that they're right.", "quantities": [{"quantity": "activation energy in the easiest direction, in eV", "methods_and_checks": [{"for": ["H", "Li", "Be", "B", "C", "N", "O", "F", "Na", "Mg", "Al", "Si", "P", "S", "Cl", "Ar", "Ca", "Sc", "Ti", "V", "Ni", "Cu", "Zn", "Ga", "Ge", "As", "Se", "Br", "Y", "Zr", "Nb", "Mo's own atoms", "Ru", "Rh", "Pd", "Ag", "In", "Sn", "Sb", "Te", "La", "Hf", "Ta", "W", "Re", "Os", "Ir", "Pt", "Au", "Pb", "Bi"], "about": "r²SCAN forms and saddles in the DFT code, from a learned potential's search, with the other methods as single points on those structures, scaled to their own lattices. They're at 0 K, with one defect in a small periodic cell. Each activation energy counts from the lowest state in its own cell, so a boundary that binds the mover can have a higher one than the crystal and still carry more. H, B, C, N and O were made to travel only as interstitials. This sort missed its lab check, of activation energies in metals. Differences between guests in one metal were off by 0.41 eV, or 148% of their measured size. Differences between metals' self-diffusion were off by 0.50 eV, or 54% of their measured size. Most guests' measurements are of the triple product, which includes segregation, and were compared with the route's top over the guest in the perfect crystal. The median of three of our higher-energy boundaries stood for a polycrystal. Each was taken in its easiest direction, though a real polycrystal needs the harder ones too."}, {"for": ["Cr", "Mn", "Fe"], "about": "r²SCAN forms and saddles in the DFT code, from a learned potential's search, with the other methods as single points on those structures, scaled to their own lattices. They're at 0 K, with one defect in a small periodic cell. Each activation energy counts from the lowest state in its own cell, so a boundary that binds the mover can have a higher one than the crystal and still carry more. H, B, C, N and O were made to travel only as interstitials. This sort missed its lab check, of activation energies in metals. Differences between guests in one metal were off by 0.41 eV, or 148% of their measured size. Differences between metals' self-diffusion were off by 0.50 eV, or 54% of their measured size. Most guests' measurements are of the triple product, which includes segregation, and were compared with the route's top over the guest in the perfect crystal. The median of three of our higher-energy boundaries stood for a polycrystal. Each was taken in its easiest direction, though a real polycrystal needs the harder ones too."}], "members": [{"member": "H", "r²SCAN": 0.46, "PBEsol": 0.48, "RPBE": 0.42}, {"member": "Li", "r²SCAN": 3.82, "PBEsol": 3.88, "RPBE": 3.58}, {"member": "Be", "note": "For Be as an interstitial, or on a site beside an interstitial Mo atom, at the boundary: at its highest point along [1-10] the two sides have sheared by 0.4 Å, which one defect couldn't do to a wide boundary, so that barrier may depend on the cell's width.", "r²SCAN": 2.88, "PBEsol": 2.9, "RPBE": 2.72}, {"member": "B", "r²SCAN": 1.8, "PBEsol": 1.8, "RPBE": 1.79}, {"member": "C", "r²SCAN": 2.0, "PBEsol": 2.03, "RPBE": 1.88}, {"member": "N", "r²SCAN": 1.66, "PBEsol": 1.68, "RPBE": 1.49}, {"member": "O", "r²SCAN": 1.03, "PBEsol": 0.98, "RPBE": 0.85}, {"member": "F", "r²SCAN": 0.86, "PBEsol": 0.84, "RPBE": 0.81}, {"member": "Na", "r²SCAN": 3.86, "PBEsol": 3.73, "RPBE": 3.47}, {"member": "Mg", "r²SCAN": 3.8, "PBEsol": 3.66, "RPBE": 3.4}, {"member": "Al", "r²SCAN": 3.86, "PBEsol": 3.75, "RPBE": 3.48}, {"member": "Si", "r²SCAN": 3.91, "PBEsol": 3.82, "RPBE": 3.54}, {"member": "P", "r²SCAN": 3.2, "PBEsol": 3.3, "RPBE": 2.95}, {"member": "S", "note": "For S as an interstitial, or on a site beside an interstitial Mo atom, at the boundary: at its highest point along [1-10] the two sides have sheared by 0.4 Å, which one defect couldn't do to a wide boundary, so that barrier may depend on the cell's width.", "r²SCAN": 2.3, "PBEsol": 2.42, "RPBE": 2.15}, {"member": "Cl", "r²SCAN": 2.45, "PBEsol": 2.47, "RPBE": 2.44}, {"member": "Ar", "r²SCAN": 3.53, "PBEsol": 3.73, "RPBE": 3.37}, {"member": "Ca", "r²SCAN": 3.85, "PBEsol": 3.75, "RPBE": 3.47}, {"member": "Sc", "r²SCAN": 4.01, "PBEsol": 3.88, "RPBE": 3.61}, {"member": "Ti", "r²SCAN": 4.0, "PBEsol": 3.93, "RPBE": 3.63}, {"member": "V", "r²SCAN": 4.02, "PBEsol": 3.95, "RPBE": 3.65}, {"member": "Cr", "r²SCAN": 4.01, "PBEsol": 3.97, "RPBE": 3.67}, {"member": "Mn", "r²SCAN": 3.94, "PBEsol": 3.88, "RPBE": 3.62}, {"member": "Fe", "r²SCAN": 3.98, "PBEsol": 3.8, "RPBE": 3.65}, {"member": "Ni", "r²SCAN": 3.84, "PBEsol": 3.84, "RPBE": 3.57}, {"member": "Cu", "r²SCAN": 4.01, "PBEsol": 3.92, "RPBE": 3.61}, {"member": "Zn", "r²SCAN": 3.89, "PBEsol": 3.79, "RPBE": 3.49}, {"member": "Ga", "r²SCAN": 3.82, "PBEsol": 3.72, "RPBE": 3.43}, {"member": "Ge", "r²SCAN": 3.77, "PBEsol": 3.68, "RPBE": 3.4}, {"member": "As", "r²SCAN": 3.75, "PBEsol": 3.63, "RPBE": 3.38}, {"member": "Se", "note": "For Se in place of Mo, with one Mo vacancy, at the boundary: in this narrow cell it can travel through its periodic image, by a closed row of displaced atoms or by leaving a part of itself behind, which is no lone defect's route. Such forms, and the hops whose proposed paths do so, were set aside. ", "r²SCAN": 3.76, "PBEsol": 3.66, "RPBE": 3.39}, {"member": "Br", "r²SCAN": 3.61, "PBEsol": 3.59, "RPBE": 3.27}, {"member": "Y", "r²SCAN": 3.87, "PBEsol": 3.76, "RPBE": 3.5}, {"member": "Zr", "r²SCAN": 3.99, "PBEsol": 3.86, "RPBE": 3.6}, {"member": "Nb", "r²SCAN": 4.0, "PBEsol": 3.83, "RPBE": 3.58}, {"member": "Mo's own atoms", "r²SCAN": 3.82, "PBEsol": 3.74, "RPBE": 3.46}, {"member": "Ru", "r²SCAN": 3.91, "PBEsol": 3.81, "RPBE": 3.53}, {"member": "Rh", "r²SCAN": 3.88, "PBEsol": 3.78, "RPBE": 3.52}, {"member": "Pd", "r²SCAN": 3.92, "PBEsol": 3.8, "RPBE": 3.5}, {"member": "Ag", "r²SCAN": 3.75, "PBEsol": 3.67, "RPBE": 3.36}, {"member": "In", "r²SCAN": 3.66, "PBEsol": 3.53, "RPBE": 3.29}, {"member": "Sn", "r²SCAN": 3.69, "PBEsol": 3.56, "RPBE": 3.31}, {"member": "Sb", "r²SCAN": 3.7, "PBEsol": 3.57, "RPBE": 3.32}, {"member": "Te", "r²SCAN": 3.71, "PBEsol": 3.58, "RPBE": 3.33}, {"member": "La", "r²SCAN": 3.81, "PBEsol": 3.73, "RPBE": 3.43}, {"member": "Hf", "r²SCAN": 4.06, "PBEsol": 3.92, "RPBE": 3.65}, {"member": "Ta", "r²SCAN": 4.04, "PBEsol": 3.87, "RPBE": 3.62}, {"member": "W", "r²SCAN": 4.03, "PBEsol": 3.92, "RPBE": 3.65}, {"member": "Re", "r²SCAN": 4.08, "PBEsol": 3.95, "RPBE": 3.68}, {"member": "Os", "r²SCAN": 3.96, "PBEsol": 3.89, "RPBE": 3.6}, {"member": "Ir", "r²SCAN": 3.82, "PBEsol": 3.73, "RPBE": 3.46}, {"member": "Pt", "r²SCAN": 3.87, "PBEsol": 3.76, "RPBE": 3.5}, {"member": "Au", "r²SCAN": 3.72, "PBEsol": 3.64, "RPBE": 3.34}, {"member": "Pb", "r²SCAN": 3.62, "PBEsol": 3.49, "RPBE": 3.25}, {"member": "Bi", "r²SCAN": 3.64, "PBEsol": 3.52, "RPBE": 3.27}], "agreement": {"margin": 0.05, "PBEsol against r²SCAN": {"on_each_member's_sign": {"agree": 54, "disagree": 0}, "on_each_pair's_order": {"agree": 1129, "disagree": 18, "too_close_to_tell": 284}, "mean_difference": -0.0715, "mean_absolute_difference_as_percent_of_the_mean_size": 2.7, "mean_absolute_difference_in_changes_between_members_as_percent_of_their_mean_size": 10.6}, "RPBE against r²SCAN": {"on_each_member's_sign": {"agree": 54, "disagree": 0}, "on_each_pair's_order": {"agree": 1153, "disagree": 9, "too_close_to_tell": 269}, "mean_difference": -0.32, "mean_absolute_difference_as_percent_of_the_mean_size": 9.2, "mean_absolute_difference_in_changes_between_members_as_percent_of_their_mean_size": 14.5}}}, {"quantity": "segregation energy of the lowest state, in eV (negative where it's bound)", "methods_and_checks": [{"for": ["H", "Li", "Be", "B", "C", "N", "O", "F", "Na", "Mg", "Al", "Si", "P", "S", "Cl", "Ar", "Ca", "Sc", "Ti", "V", "Ni", "Cu", "Zn", "Ga", "Ge", "As", "Se", "Br", "Y", "Zr", "Nb", "Ru", "Rh", "Pd", "Ag", "In", "Sn", "Sb", "Te", "La", "Hf", "Ta", "W", "Re", "Os", "Ir", "Pt", "Au", "Pb", "Bi"], "about": "r²SCAN forms and saddles in the DFT code, from a learned potential's search, with the other methods as single points on those structures, scaled to their own lattices. They're at 0 K, with one defect in a small periodic cell. Each activation energy counts from the lowest state in its own cell, so a boundary that binds the mover can have a higher one than the crystal and still carry more. H, B, C, N and O were made to travel only as interstitials. This sort missed its lab check, of activation energies in metals. Differences between guests in one metal were off by 0.41 eV, or 148% of their measured size. Differences between metals' self-diffusion were off by 0.50 eV, or 54% of their measured size. Most guests' measurements are of the triple product, which includes segregation, and were compared with the route's top over the guest in the perfect crystal. The median of three of our higher-energy boundaries stood for a polycrystal. Each was taken in its easiest direction, though a real polycrystal needs the harder ones too."}, {"for": ["Cr", "Mn", "Fe"], "about": "r²SCAN forms and saddles in the DFT code, from a learned potential's search, with the other methods as single points on those structures, scaled to their own lattices. They're at 0 K, with one defect in a small periodic cell. Each activation energy counts from the lowest state in its own cell, so a boundary that binds the mover can have a higher one than the crystal and still carry more. H, B, C, N and O were made to travel only as interstitials. This sort missed its lab check, of activation energies in metals. Differences between guests in one metal were off by 0.41 eV, or 148% of their measured size. Differences between metals' self-diffusion were off by 0.50 eV, or 54% of their measured size. Most guests' measurements are of the triple product, which includes segregation, and were compared with the route's top over the guest in the perfect crystal. The median of three of our higher-energy boundaries stood for a polycrystal. Each was taken in its easiest direction, though a real polycrystal needs the harder ones too."}], "members": [{"member": "H", "r²SCAN": -0.56, "PBEsol": -0.59, "RPBE": -0.52}, {"member": "Li", "r²SCAN": -0.11, "PBEsol": -0.05, "RPBE": -0.06}, {"member": "Be", "note": "For Be as an interstitial, or on a site beside an interstitial Mo atom, at the boundary: at its highest point along [1-10] the two sides have sheared by 0.4 Å, which one defect couldn't do to a wide boundary, so that barrier may depend on the cell's width.", "r²SCAN": -0.18, "PBEsol": -0.12, "RPBE": -0.14}, {"member": "B", "r²SCAN": -1.32, "PBEsol": -1.29, "RPBE": -1.21}, {"member": "C", "r²SCAN": -1.34, "PBEsol": -1.33, "RPBE": -1.23}, {"member": "N", "r²SCAN": -1.46, "PBEsol": -1.44, "RPBE": -1.34}, {"member": "O", "note": "For O as an interstitial, in the perfect crystal: its path is nearly flat, and in r²SCAN, PBEsol and RPBE the point that the search took for its top lies under its lowest form, so the energies count from that point, and the barrier is the size of their difference.", "r²SCAN": -1.6, "PBEsol": -1.52, "RPBE": -1.38}, {"member": "F", "r²SCAN": -0.98, "PBEsol": -0.82, "RPBE": -0.71}, {"member": "Na", "r²SCAN": -0.17, "PBEsol": -0.1, "RPBE": -0.13}, {"member": "Mg", "r²SCAN": -0.02, "PBEsol": 0.02, "RPBE": 0.0}, {"member": "Al", "r²SCAN": -0.03, "PBEsol": 0.01, "RPBE": -0.02}, {"member": "Si", "r²SCAN": -0.19, "PBEsol": -0.15, "RPBE": -0.18}, {"member": "P", "r²SCAN": -0.47, "PBEsol": -0.39, "RPBE": -0.43}, {"member": "S", "note": "For S as an interstitial, or on a site beside an interstitial Mo atom, at the boundary: at its highest point along [1-10] the two sides have sheared by 0.4 Å, which one defect couldn't do to a wide boundary, so that barrier may depend on the cell's width.", "r²SCAN": -0.66, "PBEsol": -0.53, "RPBE": -0.54}, {"member": "Cl", "r²SCAN": -0.63, "PBEsol": -0.5, "RPBE": -0.55}, {"member": "Ar", "r²SCAN": -0.74, "PBEsol": -0.54, "RPBE": -0.59}, {"member": "Ca", "r²SCAN": -0.2, "PBEsol": -0.12, "RPBE": -0.16}, {"member": "Sc", "r²SCAN": 0.0, "PBEsol": 0.04, "RPBE": 0.01}, {"member": "Ti", "r²SCAN": 0.12, "PBEsol": 0.11, "RPBE": 0.11}, {"member": "V", "r²SCAN": 0.06, "PBEsol": 0.05, "RPBE": 0.05}, {"member": "Cr", "r²SCAN": -0.04, "PBEsol": -0.05, "RPBE": -0.05}, {"member": "Mn", "r²SCAN": -0.08, "PBEsol": -0.14, "RPBE": -0.11}, {"member": "Fe", "r²SCAN": -0.13, "PBEsol": -0.21, "RPBE": -0.17}, {"member": "Ni", "r²SCAN": -0.43, "PBEsol": -0.41, "RPBE": -0.39}, {"member": "Cu", "r²SCAN": -0.32, "PBEsol": -0.29, "RPBE": -0.28}, {"member": "Zn", "r²SCAN": -0.2, "PBEsol": -0.16, "RPBE": -0.16}, {"member": "Ga", "r²SCAN": -0.18, "PBEsol": -0.14, "RPBE": -0.15}, {"member": "Ge", "r²SCAN": -0.26, "PBEsol": -0.22, "RPBE": -0.24}, {"member": "As", "r²SCAN": -0.41, "PBEsol": -0.35, "RPBE": -0.37}, {"member": "Se", "note": "For Se in place of Mo, with one Mo vacancy, at the boundary: in this narrow cell it can travel through its periodic image, by a closed row of displaced atoms or by leaving a part of itself behind, which is no lone defect's route. Such forms, and the hops whose proposed paths do so, were set aside. ", "r²SCAN": -0.54, "PBEsol": -0.42, "RPBE": -0.44}, {"member": "Br", "r²SCAN": -0.56, "PBEsol": -0.4, "RPBE": -0.44}, {"member": "Y", "r²SCAN": -0.2, "PBEsol": -0.15, "RPBE": -0.19}, {"member": "Zr", "r²SCAN": -0.06, "PBEsol": -0.02, "RPBE": -0.04}, {"member": "Nb", "r²SCAN": 0.04, "PBEsol": 0.05, "RPBE": 0.04}, {"member": "Ru", "r²SCAN": -0.43, "PBEsol": -0.42, "RPBE": -0.41}, {"member": "Rh", "r²SCAN": -0.55, "PBEsol": -0.53, "RPBE": -0.51}, {"member": "Pd", "r²SCAN": -0.52, "PBEsol": -0.5, "RPBE": -0.48}, {"member": "Ag", "r²SCAN": -0.39, "PBEsol": -0.37, "RPBE": -0.35}, {"member": "In", "r²SCAN": -0.23, "PBEsol": -0.2, "RPBE": -0.21}, {"member": "Sn", "r²SCAN": -0.26, "PBEsol": -0.24, "RPBE": -0.25}, {"member": "Sb", "r²SCAN": -0.32, "PBEsol": -0.3, "RPBE": -0.31}, {"member": "Te", "r²SCAN": -0.42, "PBEsol": -0.38, "RPBE": -0.41}, {"member": "La", "r²SCAN": -0.53, "PBEsol": -0.43, "RPBE": -0.46}, {"member": "Hf", "r²SCAN": -0.04, "PBEsol": -0.01, "RPBE": -0.03}, {"member": "Ta", "r²SCAN": 0.03, "PBEsol": 0.04, "RPBE": 0.03}, {"member": "W", "r²SCAN": 0.01, "PBEsol": 0.01, "RPBE": 0.0}, {"member": "Re", "r²SCAN": -0.15, "PBEsol": -0.15, "RPBE": -0.15}, {"member": "Os", "r²SCAN": -0.39, "PBEsol": -0.39, "RPBE": -0.38}, {"member": "Ir", "r²SCAN": -0.57, "PBEsol": -0.56, "RPBE": -0.54}, {"member": "Pt", "r²SCAN": -0.62, "PBEsol": -0.6, "RPBE": -0.58}, {"member": "Au", "r²SCAN": -0.54, "PBEsol": -0.52, "RPBE": -0.5}, {"member": "Pb", "r²SCAN": -0.4, "PBEsol": -0.37, "RPBE": -0.38}, {"member": "Bi", "r²SCAN": -0.47, "PBEsol": -0.44, "RPBE": -0.45}], "agreement": {"margin": 0.05, "PBEsol against r²SCAN": {"on_each_member's_sign": {"agree": 42, "disagree": 0, "too_close_to_tell": 11}, "on_each_pair's_order": {"agree": 1159, "disagree": 7, "too_close_to_tell": 212}, "mean_difference": 0.0398, "mean_absolute_difference_as_percent_of_the_mean_size": 11.9, "mean_absolute_difference_in_changes_between_members_as_percent_of_their_mean_size": 13.4}, "RPBE against r²SCAN": {"on_each_member's_sign": {"agree": 43, "disagree": 0, "too_close_to_tell": 10}, "on_each_pair's_order": {"agree": 1182, "disagree": 0, "too_close_to_tell": 196}, "mean_difference": 0.0426, "mean_absolute_difference_as_percent_of_the_mean_size": 11.7, "mean_absolute_difference_in_changes_between_members_as_percent_of_their_mean_size": 13.8}}}, {"quantity": "activation energy in the easiest direction less the perfect crystal's, in eV", "methods_and_checks": [{"for": ["H", "Li", "Be", "B", "C", "N", "O", "F", "Na", "Mg", "Al", "Si", "P", "S", "Cl", "Ar", "Ca", "Sc", "Ti", "V", "Ni", "Cu", "Zn", "Ga", "Ge", "As", "Se", "Br", "Y", "Zr", "Nb", "Mo's own atoms", "Ru", "Rh", "Pd", "Ag", "In", "Sn", "Sb", "Te", "La", "Hf", "Ta", "W", "Re", "Os", "Ir", "Pt", "Au", "Pb", "Bi"], "about": "r²SCAN forms and saddles in the DFT code, from a learned potential's search, with the other methods as single points on those structures, scaled to their own lattices. They're at 0 K, with one defect in a small periodic cell. Each activation energy counts from the lowest state in its own cell, so a boundary that binds the mover can have a higher one than the crystal and still carry more. H, B, C, N and O were made to travel only as interstitials. This sort missed its lab check, of activation energies in metals. Differences between guests in one metal were off by 0.41 eV, or 148% of their measured size. Differences between metals' self-diffusion were off by 0.50 eV, or 54% of their measured size. Most guests' measurements are of the triple product, which includes segregation, and were compared with the route's top over the guest in the perfect crystal. The median of three of our higher-energy boundaries stood for a polycrystal. Each was taken in its easiest direction, though a real polycrystal needs the harder ones too."}, {"for": ["Cr", "Mn", "Fe"], "about": "r²SCAN forms and saddles in the DFT code, from a learned potential's search, with the other methods as single points on those structures, scaled to their own lattices. They're at 0 K, with one defect in a small periodic cell. Each activation energy counts from the lowest state in its own cell, so a boundary that binds the mover can have a higher one than the crystal and still carry more. H, B, C, N and O were made to travel only as interstitials. This sort missed its lab check, of activation energies in metals. Differences between guests in one metal were off by 0.41 eV, or 148% of their measured size. Differences between metals' self-diffusion were off by 0.50 eV, or 54% of their measured size. Most guests' measurements are of the triple product, which includes segregation, and were compared with the route's top over the guest in the perfect crystal. The median of three of our higher-energy boundaries stood for a polycrystal. Each was taken in its easiest direction, though a real polycrystal needs the harder ones too."}], "members": [{"member": "H", "r²SCAN": 0.29, "PBEsol": 0.32, "RPBE": 0.27}, {"member": "Li", "r²SCAN": -0.58, "PBEsol": -0.38, "RPBE": -0.38}, {"member": "Be", "note": "For Be as an interstitial, or on a site beside an interstitial Mo atom, at the boundary: at its highest point along [1-10] the two sides have sheared by 0.4 Å, which one defect couldn't do to a wide boundary, so that barrier may depend on the cell's width.", "r²SCAN": -1.08, "PBEsol": -1.06, "RPBE": -1.0}, {"member": "B", "r²SCAN": 0.52, "PBEsol": 0.57, "RPBE": 0.59}, {"member": "C", "r²SCAN": 0.68, "PBEsol": 0.7, "RPBE": 0.64}, {"member": "N", "r²SCAN": 0.87, "PBEsol": 0.88, "RPBE": 0.8}, {"member": "O", "note": "For O as an interstitial, in the perfect crystal: its path is nearly flat, and in r²SCAN, PBEsol and RPBE the point that the search took for its top lies under its lowest form, so the energies count from that point, and the barrier is the size of their difference.", "r²SCAN": 1.0, "PBEsol": 0.91, "RPBE": 0.74}, {"member": "F", "r²SCAN": 0.29, "PBEsol": 0.19, "RPBE": 0.1}, {"member": "Na", "r²SCAN": -0.29, "PBEsol": -0.29, "RPBE": -0.25}, {"member": "Mg", "r²SCAN": -0.52, "PBEsol": -0.49, "RPBE": -0.46}, {"member": "Al", "r²SCAN": -0.59, "PBEsol": -0.52, "RPBE": -0.5}, {"member": "Si", "r²SCAN": -0.33, "PBEsol": -0.26, "RPBE": -0.24}, {"member": "P", "r²SCAN": -0.84, "PBEsol": -0.6, "RPBE": -0.66}, {"member": "S", "note": "For S as an interstitial, or on a site beside an interstitial Mo atom, at the boundary: at its highest point along [1-10] the two sides have sheared by 0.4 Å, which one defect couldn't do to a wide boundary, so that barrier may depend on the cell's width.", "r²SCAN": -0.59, "PBEsol": -0.69, "RPBE": -0.59}, {"member": "Cl", "r²SCAN": -0.62, "PBEsol": -0.69, "RPBE": -0.56}, {"member": "Ar", "r²SCAN": -0.23, "PBEsol": -0.06, "RPBE": -0.08}, {"member": "Ca", "r²SCAN": -0.24, "PBEsol": -0.23, "RPBE": -0.2}, {"member": "Sc", "r²SCAN": -0.36, "PBEsol": -0.34, "RPBE": -0.31}, {"member": "Ti", "r²SCAN": -0.56, "PBEsol": -0.45, "RPBE": -0.46}, {"member": "V", "r²SCAN": -0.56, "PBEsol": -0.45, "RPBE": -0.44}, {"member": "Cr", "r²SCAN": -0.3, "PBEsol": -0.16, "RPBE": -0.19}, {"member": "Mn", "r²SCAN": -0.42, "PBEsol": -0.14, "RPBE": -0.2}, {"member": "Fe", "r²SCAN": -0.34, "PBEsol": -0.22, "RPBE": -0.17}, {"member": "Ni", "r²SCAN": -0.2, "PBEsol": -0.03, "RPBE": -0.05}, {"member": "Cu", "r²SCAN": -0.22, "PBEsol": -0.13, "RPBE": -0.2}, {"member": "Zn", "r²SCAN": -0.47, "PBEsol": -0.39, "RPBE": -0.43}, {"member": "Ga", "r²SCAN": -0.5, "PBEsol": -0.42, "RPBE": -0.44}, {"member": "Ge", "r²SCAN": -0.43, "PBEsol": -0.35, "RPBE": -0.36}, {"member": "As", "r²SCAN": -0.33, "PBEsol": -0.3, "RPBE": -0.28}, {"member": "Se", "note": "For Se in place of Mo, with one Mo vacancy, at the boundary: in this narrow cell it can travel through its periodic image, by a closed row of displaced atoms or by leaving a part of itself behind, which is no lone defect's route. Such forms, and the hops whose proposed paths do so, were set aside. ", "r²SCAN": -0.3, "PBEsol": -0.28, "RPBE": -0.28}, {"member": "Br", "r²SCAN": -0.36, "PBEsol": -0.4, "RPBE": -0.35}, {"member": "Y", "r²SCAN": -0.26, "PBEsol": -0.23, "RPBE": -0.2}, {"member": "Zr", "r²SCAN": -0.35, "PBEsol": -0.31, "RPBE": -0.29}, {"member": "Nb", "r²SCAN": -0.44, "PBEsol": -0.42, "RPBE": -0.4}, {"member": "Mo's own atoms", "r²SCAN": -0.6, "PBEsol": -0.49, "RPBE": -0.49}, {"member": "Ru", "r²SCAN": -0.02, "PBEsol": 0.05, "RPBE": 0.04}, {"member": "Rh", "r²SCAN": 0.01, "PBEsol": 0.08, "RPBE": 0.06}, {"member": "Pd", "r²SCAN": -0.01, "PBEsol": 0.06, "RPBE": 0.03}, {"member": "Ag", "r²SCAN": -0.21, "PBEsol": -0.13, "RPBE": -0.16}, {"member": "In", "r²SCAN": -0.45, "PBEsol": -0.41, "RPBE": -0.37}, {"member": "Sn", "r²SCAN": -0.46, "PBEsol": -0.43, "RPBE": -0.4}, {"member": "Sb", "r²SCAN": -0.48, "PBEsol": -0.45, "RPBE": -0.41}, {"member": "Te", "r²SCAN": -0.37, "PBEsol": -0.36, "RPBE": -0.32}, {"member": "La", "r²SCAN": -0.17, "PBEsol": -0.16, "RPBE": -0.13}, {"member": "Hf", "r²SCAN": -0.34, "PBEsol": -0.3, "RPBE": -0.28}, {"member": "Ta", "r²SCAN": -0.44, "PBEsol": -0.42, "RPBE": -0.4}, {"member": "W", "r²SCAN": -0.69, "PBEsol": -0.55, "RPBE": -0.56}, {"member": "Re", "r²SCAN": -0.49, "PBEsol": -0.36, "RPBE": -0.37}, {"member": "Os", "r²SCAN": -0.18, "PBEsol": -0.01, "RPBE": -0.02}, {"member": "Ir", "r²SCAN": 0.04, "PBEsol": 0.11, "RPBE": 0.1}, {"member": "Pt", "r²SCAN": 0.02, "PBEsol": 0.09, "RPBE": 0.07}, {"member": "Au", "r²SCAN": -0.1, "PBEsol": -0.01, "RPBE": -0.06}, {"member": "Pb", "r²SCAN": -0.34, "PBEsol": -0.31, "RPBE": -0.28}, {"member": "Bi", "r²SCAN": -0.32, "PBEsol": -0.29, "RPBE": -0.26}], "agreement": {"margin": 0.05, "PBEsol against r²SCAN": {"on_each_member's_sign": {"agree": 46, "disagree": 0, "too_close_to_tell": 8}, "on_each_pair's_order": {"agree": 1169, "disagree": 21, "too_close_to_tell": 241}, "mean_difference": 0.0602, "mean_absolute_difference_as_percent_of_the_mean_size": 18.7, "mean_absolute_difference_in_changes_between_members_as_percent_of_their_mean_size": 20.8}, "RPBE against r²SCAN": {"on_each_member's_sign": {"agree": 47, "disagree": 0, "too_close_to_tell": 7}, "on_each_pair's_order": {"agree": 1184, "disagree": 11, "too_close_to_tell": 236}, "mean_difference": 0.0596, "mean_absolute_difference_as_percent_of_the_mean_size": 20.2, "mean_absolute_difference_in_changes_between_members_as_percent_of_their_mean_size": 19.6}}}, {"quantity": "activation energy of that mover's dilute flux in the easiest direction less the perfect crystal's, in eV (with the segregation energy counted)", "methods_and_checks": [{"for": ["H", "Li", "Be", "B", "C", "N", "O", "F", "Na", "Mg", "Al", "Si", "P", "S", "Cl", "Ar", "Ca", "Sc", "Ti", "V", "Ni", "Cu", "Zn", "Ga", "Ge", "As", "Se", "Br", "Y", "Zr", "Nb", "Ru", "Rh", "Pd", "Ag", "In", "Sn", "Sb", "Te", "La", "Hf", "Ta", "W", "Re", "Os", "Ir", "Pt", "Au", "Pb", "Bi"], "about": "r²SCAN forms and saddles in the DFT code, from a learned potential's search, with the other methods as single points on those structures, scaled to their own lattices. They're at 0 K, with one defect in a small periodic cell. Each activation energy counts from the lowest state in its own cell, so a boundary that binds the mover can have a higher one than the crystal and still carry more. H, B, C, N and O were made to travel only as interstitials. This sort missed its lab check, of activation energies in metals. Differences between guests in one metal were off by 0.41 eV, or 148% of their measured size. Differences between metals' self-diffusion were off by 0.50 eV, or 54% of their measured size. Most guests' measurements are of the triple product, which includes segregation, and were compared with the route's top over the guest in the perfect crystal. The median of three of our higher-energy boundaries stood for a polycrystal. Each was taken in its easiest direction, though a real polycrystal needs the harder ones too."}, {"for": ["Cr", "Mn", "Fe"], "about": "r²SCAN forms and saddles in the DFT code, from a learned potential's search, with the other methods as single points on those structures, scaled to their own lattices. They're at 0 K, with one defect in a small periodic cell. Each activation energy counts from the lowest state in its own cell, so a boundary that binds the mover can have a higher one than the crystal and still carry more. H, B, C, N and O were made to travel only as interstitials. This sort missed its lab check, of activation energies in metals. Differences between guests in one metal were off by 0.41 eV, or 148% of their measured size. Differences between metals' self-diffusion were off by 0.50 eV, or 54% of their measured size. Most guests' measurements are of the triple product, which includes segregation, and were compared with the route's top over the guest in the perfect crystal. The median of three of our higher-energy boundaries stood for a polycrystal. Each was taken in its easiest direction, though a real polycrystal needs the harder ones too."}], "members": [{"member": "H", "r²SCAN": -0.27, "PBEsol": -0.26, "RPBE": -0.26}, {"member": "Li", "r²SCAN": -0.69, "PBEsol": -0.42, "RPBE": -0.44}, {"member": "Be", "note": "For Be as an interstitial, or on a site beside an interstitial Mo atom, at the boundary: at its highest point along [1-10] the two sides have sheared by 0.4 Å, which one defect couldn't do to a wide boundary, so that barrier may depend on the cell's width.", "r²SCAN": -1.26, "PBEsol": -1.18, "RPBE": -1.15}, {"member": "B", "r²SCAN": -0.8, "PBEsol": -0.73, "RPBE": -0.63}, {"member": "C", "r²SCAN": -0.66, "PBEsol": -0.63, "RPBE": -0.6}, {"member": "N", "r²SCAN": -0.59, "PBEsol": -0.56, "RPBE": -0.54}, {"member": "O", "note": "For O as an interstitial, in the perfect crystal: its path is nearly flat, and in r²SCAN, PBEsol and RPBE the point that the search took for its top lies under its lowest form, so the energies count from that point, and the barrier is the size of their difference.", "r²SCAN": -0.6, "PBEsol": -0.61, "RPBE": -0.63}, {"member": "F", "r²SCAN": -0.69, "PBEsol": -0.63, "RPBE": -0.62}, {"member": "Na", "r²SCAN": -0.46, "PBEsol": -0.39, "RPBE": -0.38}, {"member": "Mg", "r²SCAN": -0.54, "PBEsol": -0.47, "RPBE": -0.47}, {"member": "Al", "r²SCAN": -0.62, "PBEsol": -0.51, "RPBE": -0.52}, {"member": "Si", "r²SCAN": -0.52, "PBEsol": -0.4, "RPBE": -0.42}, {"member": "P", "r²SCAN": -1.31, "PBEsol": -0.99, "RPBE": -1.1}, {"member": "S", "note": "For S as an interstitial, or on a site beside an interstitial Mo atom, at the boundary: at its highest point along [1-10] the two sides have sheared by 0.4 Å, which one defect couldn't do to a wide boundary, so that barrier may depend on the cell's width.", "r²SCAN": -1.26, "PBEsol": -1.22, "RPBE": -1.14}, {"member": "Cl", "r²SCAN": -1.25, "PBEsol": -1.19, "RPBE": -1.11}, {"member": "Ar", "r²SCAN": -0.97, "PBEsol": -0.59, "RPBE": -0.67}, {"member": "Ca", "r²SCAN": -0.44, "PBEsol": -0.34, "RPBE": -0.36}, {"member": "Sc", "r²SCAN": -0.36, "PBEsol": -0.3, "RPBE": -0.3}, {"member": "Ti", "r²SCAN": -0.44, "PBEsol": -0.34, "RPBE": -0.35}, {"member": "V", "r²SCAN": -0.5, "PBEsol": -0.4, "RPBE": -0.39}, {"member": "Cr", "r²SCAN": -0.34, "PBEsol": -0.21, "RPBE": -0.23}, {"member": "Mn", "r²SCAN": -0.5, "PBEsol": -0.28, "RPBE": -0.31}, {"member": "Fe", "r²SCAN": -0.47, "PBEsol": -0.43, "RPBE": -0.34}, {"member": "Ni", "r²SCAN": -0.64, "PBEsol": -0.44, "RPBE": -0.44}, {"member": "Cu", "r²SCAN": -0.54, "PBEsol": -0.42, "RPBE": -0.47}, {"member": "Zn", "r²SCAN": -0.67, "PBEsol": -0.55, "RPBE": -0.59}, {"member": "Ga", "r²SCAN": -0.68, "PBEsol": -0.56, "RPBE": -0.59}, {"member": "Ge", "r²SCAN": -0.69, "PBEsol": -0.57, "RPBE": -0.59}, {"member": "As", "r²SCAN": -0.74, "PBEsol": -0.65, "RPBE": -0.65}, {"member": "Se", "note": "For Se in place of Mo, with one Mo vacancy, at the boundary: in this narrow cell it can travel through its periodic image, by a closed row of displaced atoms or by leaving a part of itself behind, which is no lone defect's route. Such forms, and the hops whose proposed paths do so, were set aside. ", "r²SCAN": -0.83, "PBEsol": -0.7, "RPBE": -0.72}, {"member": "Br", "r²SCAN": -0.92, "PBEsol": -0.79, "RPBE": -0.8}, {"member": "Y", "r²SCAN": -0.46, "PBEsol": -0.38, "RPBE": -0.38}, {"member": "Zr", "r²SCAN": -0.41, "PBEsol": -0.34, "RPBE": -0.33}, {"member": "Nb", "r²SCAN": -0.41, "PBEsol": -0.37, "RPBE": -0.36}, {"member": "Ru", "r²SCAN": -0.45, "PBEsol": -0.37, "RPBE": -0.37}, {"member": "Rh", "r²SCAN": -0.54, "PBEsol": -0.45, "RPBE": -0.45}, {"member": "Pd", "r²SCAN": -0.53, "PBEsol": -0.44, "RPBE": -0.45}, {"member": "Ag", "r²SCAN": -0.6, "PBEsol": -0.49, "RPBE": -0.52}, {"member": "In", "r²SCAN": -0.67, "PBEsol": -0.61, "RPBE": -0.58}, {"member": "Sn", "r²SCAN": -0.72, "PBEsol": -0.66, "RPBE": -0.64}, {"member": "Sb", "r²SCAN": -0.8, "PBEsol": -0.74, "RPBE": -0.72}, {"member": "Te", "r²SCAN": -0.8, "PBEsol": -0.74, "RPBE": -0.72}, {"member": "La", "r²SCAN": -0.7, "PBEsol": -0.59, "RPBE": -0.59}, {"member": "Hf", "r²SCAN": -0.38, "PBEsol": -0.31, "RPBE": -0.31}, {"member": "Ta", "r²SCAN": -0.41, "PBEsol": -0.38, "RPBE": -0.36}, {"member": "W", "r²SCAN": -0.68, "PBEsol": -0.55, "RPBE": -0.56}, {"member": "Re", "r²SCAN": -0.64, "PBEsol": -0.51, "RPBE": -0.51}, {"member": "Os", "r²SCAN": -0.57, "PBEsol": -0.4, "RPBE": -0.41}, {"member": "Ir", "r²SCAN": -0.53, "PBEsol": -0.44, "RPBE": -0.45}, {"member": "Pt", "r²SCAN": -0.6, "PBEsol": -0.51, "RPBE": -0.51}, {"member": "Au", "r²SCAN": -0.64, "PBEsol": -0.53, "RPBE": -0.55}, {"member": "Pb", "r²SCAN": -0.74, "PBEsol": -0.68, "RPBE": -0.66}, {"member": "Bi", "r²SCAN": -0.79, "PBEsol": -0.73, "RPBE": -0.71}], "agreement": {"margin": 0.05, "PBEsol against r²SCAN": {"on_each_member's_sign": {"agree": 53, "disagree": 0}, "on_each_pair's_order": {"agree": 1029, "disagree": 21, "too_close_to_tell": 328}, "mean_difference": 0.101, "mean_absolute_difference_as_percent_of_the_mean_size": 15.6, "mean_absolute_difference_in_changes_between_members_as_percent_of_their_mean_size": 27.9}, "RPBE against r²SCAN": {"on_each_member's_sign": {"agree": 53, "disagree": 0}, "on_each_pair's_order": {"agree": 1050, "disagree": 6, "too_close_to_tell": 322}, "mean_difference": 0.101, "mean_absolute_difference_as_percent_of_the_mean_size": 15.8, "mean_absolute_difference_in_changes_between_members_as_percent_of_their_mean_size": 21.7}}}]}